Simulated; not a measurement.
{"formula": "LiAg3Te2", "space_group": "C2/m", "property": "orbital make-up of the electronic states", "method": {"name": "r²SCAN, with Löwdin's projections of the states", "program": "our DFT code", "known_error": "In our tests on 61 crystals, our DFT code and VASP agreed within 0.05 eV on a centre and 1 point on a share nine times in ten, but another choice of orbitals often changes a share by 10 to 60% of itself, and typically moves a centre by 0.1 eV, or by 0.3 for an early metal's d and 0.7 for a metal's p."}, "notes": ["Our DFT code projects the states on free atoms' orbitals, made orthogonal by Löwdin's method, and our own script averages over energy, so counts and shares are approximate.", "A shell's centre is the mean energy of the middle 80% of its filled states, over all its element's atoms, and its marks are the means around their 10% and 90% points. Its count includes its share of the bonds, so a formally empty shell has one too.", "Energies are from the valence-band top, and states are counted down to −12 eV, or −17 for Te 5s and Te 5p. A shell may have gaps between its marks, so its centre is a mean and needn't be a level. Weight in a distant band can pull a mark far out, and the centre too.", "The shares of the highest filled and the lowest empty state are means over any states that are degenerate with them. Those within 0.3 eV can differ, since a flatter band nearby can outweigh that state.", "These states are calculated without spin–orbit coupling, which would split Te 5p.", "The remaining notes are on the crystal's structure and ground state.", "r²SCAN puts Cu's and Ag's filled d levels too high, so such a compound's gap is typically 0.6 to 1.1 eV too narrow, and can close."], "caution": "Some of these results are doubtful; see the notes after them.", "values": {"filled_shells": {"Ag 4d": {"electrons_per_atom": 9.9, "centre_eV": -4.53, "lower_mark_eV": -5.6, "upper_mark_eV": -3.2}, "Te 5s": {"electrons_per_atom": 1.8, "centre_eV": -11.42, "lower_mark_eV": -11.8, "upper_mark_eV": -7.6}, "Te 5p": {"electrons_per_atom": 4.8, "centre_eV": -2.73, "lower_mark_eV": -5.4, "upper_mark_eV": -0.8}}, "shares_within_0.3_eV_of_the_valence_band_top_percent": {"Te 5p": 80, "Ag 4d": 17, "the rest": 3}, "shares_within_0.3_eV_of_the_conduction_band_bottom_percent": {"Te 5p": 34, "Te 5s": 20, "Ag 4d": 4, "the rest": 42}, "shares_of_the_highest_filled_state_percent": {"Te 5p": 84, "Ag 4d": 15, "the rest": 1}, "shares_of_the_lowest_empty_state_percent": {"Te 5s": 25, "Te 5p": 25, "Ag 4d": 4, "the rest": 47}}, "structure": {"cell": {"a": 17.557, "b": 4.453, "c": 9.137, "beta": 124.53}, "sites": [["Li", "4i", 0.1461, 0, -0.0459], ["Ag", "4i", 0.0569, 0, 0.4094], ["Ag", "4i", 0.3172, 0, 0.5543], ["Ag", "4i", 0.3977, 0, 0.3546], ["Te", "4i", 0.2339, 0, 0.7409], ["Te", "4i", 0.4837, 0, 0.1803]], "relaxed_in": "r²SCAN", "starting_structure": "a guess, made by putting other elements into another crystal's structure, and relaxing or resizing it with learned potentials"}, "ground_state": {"method": "r²SCAN", "program": "our DFT code", "energy_above_hull_meV_per_atom": 46, "magnetic_order": "none"}, "notes_on_the_results": {"notes": ["The rest of the states lies in shells that aren't named, such as most elements' outer s, or in no orbital, as between the atoms. At the conduction-band bottom it is so large that the named shells are a poor description. Most metals' empty p shells aren't projected on, so their neighbours' counts and shares take in part of that weight.", "The remaining notes are on the crystal's structure and ground state.", "The crystal's relaxation moved far from the starting structure."]}, "run_times": {"this_property": ["Our DFT code, r²SCAN single point with density of states (12 atoms, 7×7×7 k-mesh, 14×14×14 k-mesh for the density of states): 2.5 min on 16 vCPUs (Intel Xeon)."]}}